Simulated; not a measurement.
{"formula": "Sr3As2O", "space_group": "Pbam", "property": "Bader charges", "method": {"name": "r²SCAN+rVV10, with Bader's analysis of the density", "program": "our DFT code", "known_error": "In our tests on over 100 crystals, our DFT code's and VASP's mean charges of an element differed by 0.01 e in the median, and by about 0.3 e at most, in perchlorates, where our DFT code's match a calculation with all the electrons."}, "notes": ["A Bader charge is not an oxidation state: in a salt it's usually smaller, and in an alloy it also counts how the atoms share the space.", "Our own script averages the atoms' charges, and gives any maximum of the density on a bond between two like atoms of a non-metal or metalloid to those atoms."], "caution": "The crystal's structure or ground state is in some doubt; see the notes after the results.", "structure": {"cell": {"a": 11.026, "b": 11.139, "c": 4.761}, "sites": [["Sr", "4g", 0.0162, 0.1781, 0], ["Sr", "4g", 0.1812, 0.5078, 0], ["Sr", "4h", 0.2452, 0.7425, 0.5], ["As", "4h", 0.0095, 0.3889, 0.5], ["As", "4h", 0.1112, 0.984, 0.5], ["O", "4g", 0.2366, 0.2137, 0]], "relaxed_in": "r²SCAN+rVV10", "starting_structure": "a guess, made by putting other elements into a known structure and scaling its cell"}, "values": {"mean_charges_e": {"Sr": 1.44, "As": -1.39, "O": -1.53}, "mean_basin_volumes_Å3": {"Sr": 19.1, "As": 35.5, "O": 17.9}}, "ground_state": {"method": "r²SCAN+rVV10", "program": "our DFT code", "energy_above_hull_meV_per_atom": 31, "magnetic_order": "none"}, "notes_on_the_results": {"notes": ["The remaining notes are on the crystal's structure and ground state.", "At its size, the gap in r²SCAN+rVV10 is typically 20 to 40% too narrow, by our tests, and can be under half the real one."]}, "run_times": {"this_property": ["Our DFT code, r²SCAN+rVV10 single point with Bader charges (24 atoms, 72 k-points): 22 s on 16 vCPUs (AMD EPYC)."]}}